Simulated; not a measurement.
{"formula": "YNi10Si2", "space_group": "P4/nmm", "property": "magnetic ground state among collinear orders", "method": {"name": "r²SCAN", "program": "dft", "known_error": "On metals of V to Ni other than oxides and halides in our tests, it told rightly whether a magnet has a net moment or is an antiferromagnet in 82 of 96, made strong magnets' net moments 14% too large on average, and gave moments to 13 of 22 that have no magnetic order. Its competing phases and elements may have used any of our builds. Put on one zero, their energies agreed within 0.13 meV per atom in nine of ten, but about one magnetic run in fifty ended in another state."}, "notes": ["The moments are spins alone, and a site's is that within a sphere whose radius is about 0.4 of its atom's shortest bond.", "A label such as Ni2 counts that element's sites, in the structure's order.", "Plain r²SCAN's moments in the antiferromagnetic metals that we tested were about right where the measured ones are large, but 1 to 2 μB too high where those are about 2 μB or less. Plain r²SCAN also gives moments, small or large, to many metals that have no magnetic order."], "caution": "Some of these results are doubtful; see the notes after them.", "values": {"magnetic_order": "antiferromagnetic", "kind_of_order_is_decided_in_this_method": false, "net_moment_μB_per_formula_unit": 0.0, "site_moments_μB": {"Ni2": [0.15, -0.15], "Ni3": [0.33, -0.33]}, "list_of_orders": [{"order": "spins opposed in none of the Ni3–Ni3 pairs at 2.95 Å and all at 4.05 Å (0.3 μB on only 2/5 of the Ni)", "energy_meV_per_magnetic_atom": -0.6}, {"order": "parallel spins (0.2 μB on only 2/5 of the Ni)", "energy_meV_per_magnetic_atom": 0}, {"order": "spins opposed in none of the Ni3–Ni3 pairs at 2.95 Å and half at 4.05 Å (0.2 μB on only half of the Ni)", "energy_meV_per_magnetic_atom": 0.1}]}, "structure": {"origin_choice": 2, "cell": {"a": 8.111, "c": 4.626}, "sites": [["Y", "2c", 0.25, 0.25, 0.2191], ["Ni", "4d", 0, 0, 0], ["Ni", "8i", 0.25, 0.024, 0.7273], ["Ni", "8i", 0.25, 0.6043, 0.2369], ["Si", "4e", 0, 0, 0.5]], "relaxed_in": "r²SCAN", "starting_structure": "a guess, made by putting other elements into another crystal's structure, and relaxing or resizing it with learned potentials"}, "ground_state": {"method": "r²SCAN", "program": "dft", "energy_above_hull_meV_per_atom": 17}, "notes_on_the_results": {"notes": ["By their coarse meshes of k-points, the list's energies can be several meV off.", "The magnetic order is undecided, since the lowest states are too close to rank with confidence. One of them has a net moment of 1.1 μB per formula unit, and the values are for another. Spins are parallel out to 2.95 Å, and opposed in all of the Ni3–Ni3 pairs at 4.06 Å and in none at 4.63 Å. That leaves out the Ni atoms with smaller moments. The spins form (100) layers 1.2 to 1.7 Å apart, three up and three down. DFT often gives a metal weak moments that the real one lacks, so this one's may not be real.", "This is the lowest state found from 38 collinear starts. The list's distances and energies, per magnetic atom, are from rougher runs with fewer k-points, on the structure relaxed from parallel spins. The order that ends lowest has all of Ni2–Ni2 at 2.58 Å, none of Ni3–Ni3 at 2.95 Å and all at 4.05 Å opposed. With the two compared states relaxed and with the full k-points, this state lies 0.9 meV per magnetic atom below parallel spins. The list leaves out further states, from +0.2 up. The atoms that count as magnetic here are 2/5 of the Ni."]}}